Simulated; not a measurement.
{"reaction": "SnCl2 + In(CH3)3 → Sn(CH3)Cl + In(CH3)2Cl", "what": "Exchange of ligands in the gas: Cl on Sn changes places with CH3 on the In of In(CH3)3.", "about": "One reaction of two uncharged molecules in the gas. The first is a precursor for atomic layer or chemical vapour deposition, a fragment of one or the product of its earlier exchanges, and the other a co-reactant, etchant, by-product or radical that it may meet. Such reactions run where doses overlap, and are only analogues of those on a surface. The reaction was listed by rule, so the same pair may react faster in another way, and its molecules may never have been made. Each is taken as a monomer, though some, such as BH3 and many of Al's, dimerise. Formulas show which atoms are joined, and no multiple bonds.", "method": {"program": "PySCF 2.15.1, in Gaussian basis sets with density fitting. Elements beyond Kr have scalar-relativistic core potentials, and lighter ones no relativity.", "search": "The learned potential OrbMol-v2 searched each molecule's shapes, conformers and spins. It sought the path from random guesses with the bonds half made, and by drawing the free molecules together, and followed each saddle down on both sides. Isomers of one complex are taken to interconvert freely.", "structures": "The lowest few forms of each molecule and the lowest path's saddles were relaxed in ωB97X-D3(BJ), in def2-TZVP with def2-SVP on C and H. So were that path's intermediates, and the reactants' complex and the deepest one where the potential binds them by over 34 kJ/mol, in one whole spin. That functional also gave the harmonic vibrations (by finite differences), the dipoles, the Mayer bond orders and the Hirshfeld charges, whose free atoms are spherical, spin-restricted Hartree–Fock ones.", "energies": "Single points on those structures in def2-TZVPD, with no counterpoise correction. ωB97M-V is the main method, and each molecule has the spin that is lowest in it. Open shells are unrestricted, and so is a singlet saddle, pair's complex or molecule with a partly filled d shell, where ωB97X-D3(BJ) finds that lower. Those states were tested for stability only in that functional, from which the others start. The d⁰ molecules of Cr, Ru and Os were tested too, unless a doubt says otherwise, but are taken as open shells only where all four functionals prefer that by 8 kJ/mol or more, since exact exchange favours it. Other singlet molecules are restricted and untested. r²SCAN has no exact exchange, and usually puts barriers too low. Spin–orbit coupling is left out, but for the levels of free O, OH and halogen atoms, which are from separate first-order PBE0 runs in our DFT code.", "CCSD(T)": "On restricted Hartree–Fock orbitals with a frozen core, in def2-TZVPP, plus MP2's change on going to def2-QZVPP. It isn't extrapolated to a complete basis. Transition metals' outer s and p shells, and the d shells of Ga to Br and In to I, are correlated in these valence bases with no counterpoise correction, which overbinds their saddles and complexes (by up to 26 kJ/mol, or 39%, in a few tests in MP2).", "thermal_terms": "Ideal gases at 1 bar, of rigid rotors with unscaled harmonic vibrations, each in one conformer. The entropy of modes under about 100 cm⁻¹ is damped by Grimme's formula. All the methods share these terms.", "rates": "Transition-state theory from the free reactants over each saddle, with Eckart's tunnelling. That is in series with their meeting, as hard spheres 5 Å across, and with the products' parting, by detailed balance with such a meeting (or for a single product, with its falling apart at kT/h). They're forward rates, in the limit of high pressure, with any complex in a steady state. An error of 10 kJ/mol changes one eightfold at 300 °C. The shared entropies' error can be tenfold too, and isn't in the spread."}, "known_errors": ["Against measurements on small molecules, ωB97M-V missed three of our five marks. Its reaction enthalpies are off by 7 kJ/mol on average (8%) in 27 cases with no transition metal, which passed, and by 20 (24%) in 14 with one, which missed. Its 16 rates of abstraction are off threefold on average, which passed. Its 12 other rates are off twentyfold, and their changes between like cases by 106%, which missed. The worst are its only two of transition metals: Ti(NMe2)4 with NH3 is ten million times too slow, for no known reason, and Fe(CO)4 with H2, which changes spin, 20,000 times too fast. Its 20 activation energies are off by 7 kJ/mol (42%), which missed. In that order CCSD(T), which lacks that Ti case, is off by 6%, 16%, elevenfold, eightfold and 21%. Four more cases have no calculated rate. Nearly all the rates are of silanes and germanes, and none is of Mo, W, Ru, Rh or Ir, nor of an exchange between centres, a silylation, an addition to an oxo or a transfer of O.", "In 47 random cases with a rate, most of them small, a separate search from other random starts gave one over ten times higher in 1 (2%), by 300,000 times, and over ten times lower in 2.", "DFT refines only the potential's lowest saddle for a stage, unless that fails. "], "molecules": {"SnCl2": {"spin": "singlet", "reacting_bonds": ["Sn–Cl 2.35 Å, order 1.01"], "charges_e": ["Sn +0.49"], "dipole_D": 3.31, "symmetry_number": 2}, "In(CH3)3": {"spin": "singlet", "reacting_bonds": ["In–C 2.15 Å, order 1.03"], "charges_e": ["In +0.60"], "dipole_D": 0.01, "symmetry_number": 6}, "Sn(CH3)Cl": {"spin": "singlet", "reacting_bonds": ["Sn–C 2.16 Å, order 1.05"], "charges_e": ["Sn +0.42"], "dipole_D": 2.99, "symmetry_number": 1}, "In(CH3)2Cl": {"spin": "singlet", "reacting_bonds": ["In–Cl 2.36 Å, order 0.92"], "charges_e": ["In +0.62"], "dipole_D": 3.84, "symmetry_number": 2}}, "reaction_enthalpy_at_298_K_kJ_mol": {"ωB97M-V": -6.3, "PW6B95-D3(BJ)": -4.3, "PBE0-D3(BJ)": -6.1, "r²SCAN-D4": -6.0, "CCSD(T)": -7.5, "range": "3.2 kJ/mol, of values near zero", "signs": "agree"}, "of_which_zero_point_kJ_mol": 2.2, "reaction_entropy_at_298_K_J_mol_K": -2.4, "ωB97M-V_reaction_free_energy_at_1_bar_kJ_mol": {"100 °C": -5.6, "200 °C": -5.6, "300 °C": -5.6, "400 °C": -5.6}, "paths": [{"whole_spin": "singlet", "tries": 64, "path": "The lowest found. A lower one may exist.", "stages": [{"no_barrier": "On the potential the free reactants can fall together into the products' complex with no barrier. ωB97X-D3(BJ) single points at 21 places on that approach, from +2 to -101 kJ/mol over those molecules in their lowest spins, show none over 4 kJ/mol, though one between two of them wouldn't show, and that functional and basis tend to bind more than ωB97M-V does."}], "lowest_complexes_found": [{"what": "the products' complex", "enthalpy_over_the_free_reactants_at_298_K_kJ_mol": {"ωB97M-V": -131.6, "PW6B95-D3(BJ)": -127.0, "PBE0-D3(BJ)": -130.1, "r²SCAN-D4": -133.6, "range": "6.6 kJ/mol, 5% of their mean size", "signs": "agree"}, "entropy_at_298_K_J_mol_K": -181.5, "parting": ["Sn–Cl 2.58 Å, order 0.53", "In–C 4.07 Å, order 0.00"], "forming": ["Sn–C 2.17 Å, order 1.06", "In–Cl 2.56 Å, order 0.46"], "other_bonds_between_the_two": ["Cl–In 2.56 Å, order 0.46"], "charge_on_the_first_reactants_atoms_e": -0.08}, {"what": "the reactants' complex", "enthalpy_over_the_free_reactants_at_298_K_kJ_mol": {"ωB97M-V": -13.4, "PW6B95-D3(BJ)": -16.0, "PBE0-D3(BJ)": -21.0, "r²SCAN-D4": -24.0, "range": "10.6 kJ/mol, 57% of their mean size", "signs": "agree"}, "entropy_at_298_K_J_mol_K": -165.0, "parting": ["Sn–Cl 2.35 Å, order 0.97", "In–C 2.23 Å, order 0.80"], "forming": ["Sn–C 2.83 Å, order 0.30", "In–Cl 4.35 Å, order 0.02"], "other_bonds_between_the_two": ["Sn–In 2.93 Å, order 0.30"], "charge_on_the_first_reactants_atoms_e": -0.07}]}], "rates": {"no_saddle": "The methods enter only by the reaction's free energy, so their agreement says nothing of the rate's error.", "°C": [100, 200, 300, 400], "log10_rate_constant_cm3_per_molecule_and_s": {"ωB97M-V": [-9.7, -9.7, -9.6, -9.6], "PW6B95-D3(BJ)": [-9.7, -9.7, -9.7, -9.7], "PBE0-D3(BJ)": [-9.7, -9.7, -9.7, -9.6], "r²SCAN-D4": [-9.7, -9.7, -9.7, -9.6], "CCSD(T)": [-9.7, -9.6, -9.6, -9.6], "range": [0.0, 0.1, 0.1, 0.1]}, "ωB97M-V_log10_chance_per_collision": [-0.1, -0.1, -0.1, -0.1], "ωB97M-V_limited_at_300_°C_by": "the reactants' meeting, so this is only a ceiling, and the need to line up can make the real rate far lower"}, "run_times": ["search over shapes, conformers and spins, with the learned potential OrbMol-v2, 4 runs (3 to 13 atoms): 10 to 24 s each on 4 vCPUs (AMD EPYC).", "ωB97X-D3(BJ) relaxations and vibrations, and single points in four functionals, in PySCF, 4 runs (3 to 13 atoms): 57 to 356 s each on 4 vCPUs (AMD EPYC).", "search for a reaction's path, with the learned potential OrbMol-v2 (16 atoms): 426 s on 16 vCPUs (AMD EPYC).", "ωB97X-D3(BJ) single points along a path, in PySCF (16 atoms): 231 s on 8 vCPUs (AMD EPYC).", "ωB97X-D3(BJ) relaxation of a complex, its vibrations, and single points in four functionals, in PySCF, 2 runs (16 atoms): 1,541 to 2,160 s each on 8 vCPUs (AMD EPYC).", "CCSD(T) in a triple-zeta basis, and MP2 in that and a quadruple-zeta one, in PySCF, 2 runs (3 to 6 atoms): 56 to 110 s each on 4 vCPUs (AMD EPYC).", "CCSD(T) in a triple-zeta basis, and MP2 in that and a quadruple-zeta one, in PySCF, 2 runs (10 to 13 atoms): 387 to 517 s each on 8 vCPUs (AMD EPYC)."]}